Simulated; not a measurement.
{"formula": "Ti2At3Cl3", "space_group": "P-62m", "property": "band gap", "method": {"name": "HSE06, without phonons or spin–orbit coupling, but for the values that name the coupling", "program": "dft", "known_error": "In our tests on 44 magnetic insulators of 3d metals, HSE06 missed the measured gap, mostly an edge of absorption, by 0.7 eV on average, and was usually too wide."}, "notes": ["Whether the gap is direct is judged in the zone of the magnetic cell, which is twice as large as the crystal's primitive cell and folds its bands.", "HSE06 can hold up moments and open a false gap in a compound that is really a metal, as many with one d electron or a mixed valence are.", "That is with the moments along c, and is only an estimate, since a magnet's band edges may be other states in the two methods.", "The remaining notes are on the crystal's structure and ground state.", "Nearly all the compounds of At from which the hull is built are copies of like elements' compounds, so a missing competing phase is likelier than usual.", "Spin–orbit coupling, left out unless a result names it, is strong in At. In our r²SCAN tests it raised four astatides' formation energies by 0.2 eV per At atom, lowered KAtF₄'s by as much, and narrowed the astatides' gaps by up to 0.9 eV.", "r²SCAN+rVV10 can choose the wrong magnetic order, or give one to a crystal that really has none."], "values": {"band_gap_eV": 2.22, "gap_type": "indirect, but nearly direct", "least_direct_gap_eV": 2.24, "band_gap_with_spin_orbit_eV": 2.16, "sizes_of_the_largest_moments_within_atomic_spheres_μB": {"Ti": 0.72}}, "structure": {"cell": {"a": 7.138, "c": 6.128}, "sites": [["Ti", "2e", 0, 0, 0.2669], ["At", "3f", 0.3326, 0, 0], ["Cl", "3g", 0.7265, 0, 0.5]], "relaxed_in": "r²SCAN+rVV10", "starting_structure": "a guess, made by putting other elements into another crystal's structure, with its cell estimated from like compounds, by learned potentials and a fit to DFT's volumes"}, "ground_state": {"method": "r²SCAN+rVV10", "program": "dft", "energy_above_hull_meV_per_atom": 27, "band_gap_eV": 0.55, "band_gap_with_spin_orbit_eV": 0.49, "magnetic_order": "antiferromagnetic"}, "notes_on_the_results": {"notes": ["The gap with spin–orbit coupling is HSE06's, less the 0.06 eV that the coupling takes from the gap in r²SCAN+rVV10 on this structure.", "The coupling changes the ground state's gap by at most a third, and on average narrows its direct gaps by under a third of the least one, so the bands are taken not to be inverted by it."]}, "run_times": {"this_property": ["HSE06 single point with band energies (16 atoms, 18 k-points, bands at 9 k-points, spin-polarised): 2.4 min on 16 vCPUs (AMD EPYC)."]}}